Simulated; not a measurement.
{"formula": "LiGd2OsO6", "space_group": "P2_1/c", "property": "magnetic ordering temperature, exchange couplings and magnons", "method": {"name": "r²SCAN fit to collinear orders' energies, with a classical Monte Carlo", "program": "The DFT code and UppASD 6.0.2", "known_error": "On insulators in our tests, it came within a quarter of the measured ordering temperature for 8 of 17, and was mostly too high."}, "notes": ["These values belong to the calculated collinear order, which may well not be the real one, and another order would have others.", "The couplings are from the energies of collinear orders, with the relaxed crystal held. 24 runs were made, in cells of up to 40 atoms. The k-meshes have 24 to 48 points.", "The model leaves out anisotropy, which can hold a collinear order against a small gain.", "The Curie–Weiss temperature is much rougher than an ordering temperature, and can have the wrong sign where couplings compete.", "A coupling's neighbours are the number of such pairs that an atom of its first site has, on average.", "The values leave out spin–orbit coupling.", "The remaining notes are on the crystal's structure and ground state.", "A non-collinear magnetic order, of which none was calculated, may be lower.", "With spin–orbit coupling a gap in r²SCAN is usually too narrow, so it needn't be nearer the real one than the gap without.", "The magnetic orders were compared without spin–orbit coupling, which is strong on Os, and can change which is lowest.", "r²SCAN can choose the wrong magnetic order, or give one to a crystal that really has none."], "caution": "Some of these results are doubtful; see the notes after them.", "structure": {"cell": {"a": 5.337, "b": 5.733, "c": 9.244, "beta": 124.49}, "sites": [["Li", "2a", 0, 0, 0], ["Gd", "4e", 0.2293, 0.0759, 0.7486], ["Os", "2d", 0.5, 0, 0.5], ["O", "4e", 0.1461, 0.182, 0.448], ["O", "4e", 0.2658, 0.708, 0.4409], ["O", "4e", 0.366, 0.0381, 0.2553]], "relaxed_in": "r²SCAN", "starting_structure": "a guess, made by putting other elements into another crystal's structure, and relaxing or resizing it with learned potentials"}, "values": {"neel_temperature_K": null, "mean_field_temperature_K": null, "curie_weiss_temperature_K": -58, "model_keeps_the_order": false, "magnon_bandwidth_meV": null, "mean_spins_with_what_they_induce_μB": {"Gd": 7.0, "Os": 3.0}, "chief_couplings": [{"pair": "Gd–Os", "distance_Å": 3.1, "neighbours": 1, "spins": "opposed", "J_meV": -7.09}, {"pair": "Gd–Os", "distance_Å": 3.24, "neighbours": 1, "spins": "half opposed", "J_meV": -5.13}, {"pair": "Gd–Os", "distance_Å": 3.36, "neighbours": 1, "spins": "half opposed", "J_meV": -1.31}, {"pair": "Gd–Os", "distance_Å": 3.82, "neighbours": 1, "spins": "parallel", "J_meV": -0.46}, {"pair": "Gd–Gd", "distance_Å": 3.78, "neighbours": 2, "spins": "half opposed", "J_meV": -0.34}, {"pair": "Gd–Gd", "distance_Å": 3.89, "neighbours": 1, "spins": "parallel", "J_meV": -0.36}, {"pair": "Gd–Gd", "distance_Å": 3.94, "neighbours": 1, "spins": "opposed", "J_meV": -0.39}, {"pair": "Gd–Gd", "distance_Å": 4.06, "neighbours": 2, "spins": "half opposed", "J_meV": -0.11}, {"pair": "Os–Os", "distance_Å": 5.34, "neighbours": 2, "spins": "opposed", "J_meV": -0.63}, {"pair": "Os–Os", "distance_Å": 5.44, "neighbours": 4, "spins": "half opposed", "J_meV": -2.07}, {"pair": "Os–Os", "distance_Å": 5.49, "neighbours": 4, "spins": "half opposed", "J_meV": -2.66}, {"pair": "Os–Os", "distance_Å": 5.73, "neighbours": 2, "spins": "opposed", "J_meV": -4.66}]}, "ground_state": {"method": "r²SCAN", "program": "dft", "energy_above_hull_meV_per_atom": 0, "magnetic_order": "antiferromagnetic"}, "notes_on_the_results": {"notes": ["They are fitted to E = −Σ J e·e over pairs of unit vectors, so a positive J favours parallel spins. There are 16 couplings, out to 5.7 Å, which take in those of longer bonds. Of the couplings, 4 are too small to tell from none, and taken as none. The fit misses the energies by 0.06 meV per spin, where those energies span 21 meV per spin.", "All of one atom's couplings add up to: Gd +6.65, Os +23.8 meV. In such a sum each counts as positive where it favours this order. In the model, parallel spins lie 21 meV per spin above this order, with the structure held.", "Cooled in UppASD, the model ends in a spiral or canted state, 1.3 meV per spin below this order. That gain is 17.8% of the cooled state's energy. In that state the Gd–Os pairs at 3.10 Å that are opposed in this order have a mean cosine of −0.77, and the Gd–Os pairs at 3.24 Å that are parallel in this order have a mean cosine of −0.64.", "In a classical Monte Carlo (UppASD) the cooled state orders at 16 K, against 72 K in mean field. Since that state isn't the collinear order that was calculated, neither of its temperatures is given as a value.", "With the same couplings, quantum spins that all had one S would have mean-field and Curie–Weiss temperatures (S + 1)/S times as large as these classical ones. But the model's moments differ in size, and if the real spins do too, no such factor holds.", "The remaining notes are on the crystal's structure and ground state.", "In rougher runs, whose k-points may differ, another magnetic order lies only 2.3 meV per Gd or Os atom above the one that is given, and has a gap in r²SCAN that is about 0.3 eV narrower.", "The ground state's band edges weren't searched for again with spin–orbit coupling, so its gap with that may be too wide.", "Without a U, the gap in r²SCAN of a compound with moments on an open d shell can be several times too narrow."]}, "run_times": {"this_property": ["r²SCAN single point, 20 runs (spin-polarised): from 12 s (40 atoms, 24 k-points) to 62 s (40 atoms, 3×3×3 k-mesh) on 16 vCPUs (Intel Xeon), summing to 9.1 min.", "r²SCAN single point, 4 runs (20 atoms, 48 k-points, spin-polarised): 46 to 73 s each on 4 vCPUs (Intel Xeon), summing to 3.8 min.", "UppASD, classical Heisenberg Monte Carlo temperature scan with the model's ground state (12 spins and 80 couplings per cell, supercells of some thousands of spins): 27 s on 16 vCPUs (AMD EPYC).", "Together these used 2.8 vCPU-hours."]}}